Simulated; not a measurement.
{"material": "amorphous Al₅₇Si₄₃ oxynitride with 12% N", "family": "silicate, aluminate and oxynitride glasses", "design": {"Al": 57, "Mg": 0, "Sr": 0, "La": 0, "Y": 0, "Sc": 0, "Ta": 0, "Ti": 0, "nitrogen": 12}, "nominal_atomic_percent": {"Al": 21.77, "Si": 16.43, "O": 54.39, "N": 7.42}, "method": "One small cell of this glass, which a learned potential quenched from the melt. r²SCAN in the DFT code relaxed the atoms without spin, in a cell whose volume the potential had set, and HSE06 was run on the result. A gap lies between a cell's highest filled and lowest empty levels at Γ, so tail and defect states count. The formation energy is from the elements' crystals and O₂ and N₂ molecules, with no correction. The quench is many orders of magnitude faster than any real melt's, and the glass has no hydrogen or pores, so a deposited film may be denser or lighter. This composition may crystallise, unmix or lose nitrogen when it is really melted.", "check_against_measurements": "None of these values has been checked against measurements.", "atoms_in_the_cell": {"Al": 16, "N": 6, "O": 41, "Si": 13}, "shows_crystalline_order": false, "formation_energy_ev_per_atom": -2.738, "r2scan_gap_ev": 3.627, "hse06_gap_ev": 4.57, "relaxation": {"converged": true, "steps": 7, "energy_change_ev": -0.081, "largest_force_left_ev_per_angstrom": 0.02}, "structure_from_the_learned_potential": {"cubic_cell_side_angstrom": 9.842, "positions_angstrom": {"Al": [[0.343, 2.884, 2.27], [7.462, 1.179, 1.845], [0.474, 7.888, 5.348], [3.453, 7.661, 3.903], [8.317, 5.759, 8.508], [7.996, 3.544, 3.98], [1.535, 6.621, 8.226], [5.036, 0.788, 0.759], [1.779, 0.302, 3.406], [0.782, 2.239, 5.364], [6.094, 5.526, 4.015], [1.729, 5.874, 1.587], [9.737, 8.647, 1.462], [4.779, 5.987, 6.32], [2.09, 0.926, 0.44], [0.784, 3.537, 9.03]], "N": [[0.688, 4.63, 2.541], [4.577, 4.08, 6.545], [0.886, 8.2, 7.243], [6.842, 2.207, 7.094], [8.102, 7.343, 7.598], [5.766, 1.046, 2.415]], "O": [[0.207, 7.038, 2.229], [3.255, 1.146, 3.262], [5.832, 5.315, 2.325], [9.526, 2.731, 7.956], [3.049, 7.093, 2.234], [1.171, 0.698, 6.047], [3.674, 1.969, 0.401], [0.784, 1.791, 3.641], [8.924, 2.933, 5.42], [4.601, 8.94, 3.982], [9.619, 8.181, 9.643], [3.847, 9.25, 0.64], [0.513, 6.251, 4.782], [6.756, 1.353, 0.067], [1.838, 8.555, 4.3], [3.454, 9.377, 6.788], [8.337, 0.149, 8.068], [6.529, 6.382, 5.549], [4.763, 7.281, 7.492], [8.489, 9.679, 1.939], [1.366, 9.704, 1.701], [1.814, 0.485, 8.656], [2.688, 4.547, 0.925], [8.362, 2.628, 2.507], [0.946, 2.425, 0.63], [8.129, 5.296, 3.653], [7.323, 5.571, 0.079], [5.517, 0.048, 8.328], [0.326, 5.331, 8.834], [8.605, 8.258, 5.146], [6.387, 3.763, 4.689], [6.254, 8.892, 6.167], [1.888, 3.391, 5.969], [5.072, 1.554, 5.134], [5.011, 6.874, 0.436], [2.62, 5.723, 7.135], [2.612, 3.508, 8.488], [4.298, 6.244, 4.596], [7.89, 4.655, 7.245], [5.073, 4.222, 9.822], [2.326, 7.017, 9.792]], "Si": [[3.605, 3.6, 0.061], [7.4, 7.699, 6.08], [5.867, 5.494, 0.736], [5.627, 2.861, 5.925], [1.898, 9.678, 7.208], [9.134, 8.545, 8.166], [6.92, 0.943, 8.287], [4.953, 8.84, 7.162], [4.754, 0.708, 3.721], [3.643, 7.641, 0.756], [2.926, 4.126, 6.908], [8.3, 3.147, 7.004], [9.69, 5.813, 3.379]]}}, "structure_relaxed_by_dft": {"cubic_cell_side_angstrom": 9.842, "positions_angstrom": {"Al": [[0.352, 2.869, 2.268], [7.469, 1.163, 1.856], [0.456, 7.874, 5.338], [3.447, 7.658, 3.916], [8.299, 5.771, 8.504], [7.997, 3.552, 3.968], [1.541, 6.617, 8.233], [5.055, 0.806, 0.766], [1.771, 0.291, 3.398], [0.797, 2.253, 5.36], [6.093, 5.546, 4.011], [1.739, 5.846, 1.641], [9.73, 8.63, 1.446], [4.745, 5.992, 6.335], [2.137, 0.89, 0.452], [0.79, 3.518, 9.026]], "N": [[0.669, 4.613, 2.572], [4.58, 4.071, 6.552], [0.877, 8.207, 7.229], [6.852, 2.196, 7.077], [8.092, 7.345, 7.587], [5.772, 1.03, 2.424]], "O": [[0.21, 7.037, 2.242], [3.245, 1.137, 3.238], [5.806, 5.323, 2.327], [9.53, 2.713, 7.956], [3.044, 7.102, 2.241], [1.193, 0.722, 6.061], [3.691, 1.993, 0.407], [0.783, 1.774, 3.644], [8.937, 2.955, 5.417], [4.591, 8.936, 3.978], [9.621, 8.147, 9.627], [3.826, 9.275, 0.646], [0.495, 6.236, 4.785], [6.751, 1.342, 0.055], [1.824, 8.553, 4.304], [3.461, 9.356, 6.77], [8.336, 0.132, 8.092], [6.512, 6.396, 5.543], [4.787, 7.285, 7.505], [8.487, 9.662, 1.926], [1.359, 9.688, 1.696], [1.849, 0.487, 8.654], [2.723, 4.567, 0.95], [8.369, 2.624, 2.509], [0.96, 2.411, 0.633], [8.109, 5.307, 3.652], [7.333, 5.601, 0.098], [5.504, 0.049, 8.318], [0.332, 5.315, 8.817], [8.594, 8.26, 5.118], [6.391, 3.749, 4.692], [6.265, 8.907, 6.158], [1.877, 3.424, 5.979], [5.027, 1.56, 5.127], [5.012, 6.904, 0.445], [2.658, 5.735, 7.132], [2.612, 3.528, 8.5], [4.265, 6.234, 4.612], [7.894, 4.647, 7.256], [5.09, 4.246, 9.799], [2.333, 7.035, 9.783]], "Si": [[3.617, 3.621, 0.072], [7.398, 7.705, 6.064], [5.864, 5.521, 0.733], [5.62, 2.847, 5.916], [1.91, 9.673, 7.204], [9.131, 8.532, 8.159], [6.917, 0.931, 8.277], [4.968, 8.838, 7.15], [4.735, 0.698, 3.707], [3.631, 7.654, 0.764], [2.932, 4.129, 6.914], [8.306, 3.149, 7.002], [9.672, 5.817, 3.378]]}}, "run_times": ["a learned potential's quench at 7 K/ps in LAMMPS, 4 melts to a run, 4 runs (401 to 403 atoms): 4,603 to 5,220 s each on 4 vCPUs (AMD EPYC).", "a learned potential's quench of 6 small cells in LAMMPS (81 atoms): 275 s on 4 vCPUs (AMD EPYC).", "r²SCAN relaxation, 6 runs (76 to 84 atoms): 13 to 25 s each on 16 vCPUs (AMD EPYC).", "r²SCAN single point, 6 runs (76 to 84 atoms): 5 to 8 s each on 16 vCPUs (AMD EPYC).", "HSE06 single point, 6 runs (76 to 84 atoms): 10 to 19 s each on 16 vCPUs (AMD EPYC, Intel Xeon)."]}